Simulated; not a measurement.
{"film": "amorphous InGaZnO₄ of low density (5.24 g/cm³)", "defect": "an added N₂ molecule", "series": "N₂ molecules in amorphous InGaZnO₄ of low density (5.24 g/cm³), from site to site", "method": "Plane-wave PAW DFT in our DFT code, at the one k-point (¼, ¼, ¼) and at the film's own fixed lattice. r²SCAN found the structures, with the middle of a smooth cutoff at 330 eV in the searches and then at 540 eV. HSE06, DD-PBE0 and HISS are single points at those structures, at 510 eV. DD-PBE0 has 1/ε∞ = 0.307 of exact exchange, by the film's calculated ε∞, and HISS is a double range-separated hybrid. An even number of electrons was relaxed without spin, and then tested for a lower magnetic state in r²SCAN, but not in the hybrids. \"HSE06, relaxed\" is no single point, but has each structure converged again in HSE06. At each charge DFT relaxed starting structures about the site. Where a first round of those gave a form of the wanted sort, with an even number of electrons, a learned potential proposed more. The lowest form of that sort was taken, which needn't be the lowest in the cell. Where hops were searched, it then settled, step by step, into any lower minimum that it reaches with its charge kept, either over less than 0.2 eV or, if that minimum is no hop away, by a way no higher than its lowest hop. The film wasn't annealed about it. Only whole, neutral N₂ was searched. The first starts lay within about 3.5 Å of the chosen O, and were followed wherever they relaxed to. No dispersion correction was added, which would lower a molecule's energy in the film. Its turning and rattling are treated as harmonic vibrations, which is crude in a wide void. A hop moves the defect by over 1.5 Å, or changes which anions are bonded to each other. It keeps its charge all the way, and in r²SCAN has a barrier back of at least 0.15 eV. Ways on which the charge leaves for a band weren't aimed at, and don't count. A hop may only cross the void that it's in, and leaving that can take several times as much, so the lowest doesn't show how mobile it is. It starts beside its cell's widest void, so the barriers to leaving that are probably higher than those between narrower places. A hop's barrier is r²SCAN's highest saddle over the start, with no zero-point energy or correction for images. Where it has several, those within 0.1 eV of that one were tested too, and some lower ones, as where its prefactor is large. Its rate adds the waiting time over any of them that lengthens the wait by a quarter or more in some method. An untested one may still be the slowest. A rate is along that one way, and counts no time in any minimum but the start. A hop's end may fall further. A single hop may be undone, so these aren't the activation energies of diffusion. Climbing-image nudged elastic bands (NEBs) ran towards the likeliest neighbouring minima. A saddle was sought at each hump, and any that converged was relaxed down both sides, until saddles, or NEBs with no hump, joined the two ends, or a few rounds had run. The lowest hops found are given, with each sort of end in turn. Rates are from harmonic transition-state theory with quantum modes and no thermal expansion, times Skodje and Truhlar's tunnelling factor for a parabolic barrier. A prefactor is one saddle's rate divided by exp(−barrier/kT), so it includes the zero-point energy, which the barrier leaves out. Every method's rate has r²SCAN's prefactor, in which any other mode within 15 cm⁻¹ of zero counts as 15. The modes are the whole cell's, at the lower cutoff. Structures and charges are r²SCAN's. A way that was still unjoined after a few rounds of NEBs was dropped, unless those put it under every joined hop, in which case more were run. In, Ga and Zn count as bonded to O, F or N within 2.65, 2.35 and 2.5 Å, and to Cl within 0.35 more. Two anions are bonded within 2.1 Å, or 2.3 with Cl. A metal's count of O leaves out an added O₂. Its bond to O is broken or made if it passes that length by 0.15 Å on both sides.", "film's_making": "The film is modelled by 8 cubic, periodic and stoichiometric cells of 168 atoms, with no surface and no hydrogen of their own. A learned potential cooled each from a melt, at 10 K/ps from 1,900 to 700 K, in a swollen box that it then released, which left it less dense, with wider voids. r²SCAN relaxed the cells to zero pressure, though a cube keeps a shear stress of about 1 GPa, and aged them: it put a vacancy (neutral, and +2) or a proton at each O, or a hydride beside each metal atom, relaxed, undid that and relaxed again, and kept any form that was over 0.04 eV lower with no O–O or metal–metal bond. A wider search can still find lower ones. A sputtered or ALD film isn't made so, and its structure may differ.", "known_errors": "At 14 sites of seven such defects in two compositions, r²SCAN's search was repeated with about twice the starts and paths. Two, of F and Cl in an O's place, found lower starts and hadn't ended. Of the others' 14 lowest barriers, eight stayed within 0.05 eV, and six fell, by 3 to 23%, so a lower hop is often missed. Converged again in cells four times as large, in r²SCAN at the lower cutoff, 13 barriers moved by 0.06 eV (root mean square; 4% of their mean), and one of them by about 20%. Another, which moves 26 atoms, didn't converge there. At the same structures, 94 r²SCAN barriers, none of them O₂'s, differed in VASP by 0.05 eV (root mean square; 4% of their mean), and the oxide ion's by 9%. Against the RPA at the same structures, 131 barriers of F, Cl, N₂ and the oxide ion differed by 8% in r²SCAN, 4% in HSE06, 5% in DD-PBE0 and 14% in HISS (root mean squares, over their mean of 1.3 eV). These defects' prefactors weren't tested, and nor was the harmonic approximation.", "lab_check": "We know of no measured barrier or rate that is surely this defect's, so these values are unchecked.", "cell": {"atoms": "In24 Ga24 Zn24 O96", "side_Å": 13.19, "film's_density_g/cm³": 5.24}, "site": "cell 5, site 79, an O that was chosen beside its cell's widest void", "charges": [{"charge": "0", "start": {"it_is": "an N₂ molecule", "bonds": ["N–N at 1.093 Å"], "its_anions": [{"atom": "N", "its_metals_(and_how_many_O_each_has)": "Zn at 2.26 Å (3 O)", "Bader_charge_e": -0.11}, {"atom": "N", "its_metals_(and_how_many_O_each_has)": "none", "Bader_charge_e": 0.09}]}, "search": "12 relaxations at neighbouring places, 5 NEBs and 4 saddles, some of which may be the same", "hops": [{"hop": "N₂ moves to another place", "its_move_Å": 6.22, "saddles_on_the_way": 1, "film's_change": {"furthest_move": "N by 6.24 Å", "move_over_0.5_Å": "2 N, 2 Zn and 2 O", "bonds_broken": "1 In–O and 2 Zn–O", "bonds_made": "4 Zn–O"}, "saddle": {"its_unstable_mode_moves_most": "N", "bonds": ["N–N at 1.098 Å"], "its_anions": [{"atom": "N", "its_metals_(and_how_many_O_each_has)": "none", "Bader_charge_e": -0.01}, {"atom": "N", "its_metals_(and_how_many_O_each_has)": "Zn at 2.46 Å (3 O), Zn at 2.49 Å (3 O)", "Bader_charge_e": -0.07}], "atoms_within_3.5_Å_of_the_moving_N_xyz": "N 0.00 0.00 0.00; N 0.13 0.66 -0.86; O -1.06 1.91 1.07; Zn -2.31 0.36 -1.01; O -1.47 -1.27 -1.74; O 2.13 -0.82 -1.34; Zn 2.60 0.96 -0.80; O 2.07 1.88 0.83; Zn -2.14 -1.58 1.56; Ga 2.55 -1.76 0.25; O -3.03 -0.11 0.69; Ga -1.13 1.14 2.68; Zn 0.41 3.06 0.62; In 0.73 -1.75 -2.65; O -1.26 -0.67 3.00", "imaginary_wavenumber_cm⁻¹": 127}, "end": {"it_is": "an N₂ molecule", "bonds": ["N–N at 1.093 Å"], "its_anions": [{"atom": "N", "its_metals_(and_how_many_O_each_has)": "Zn at 2.42 Å (5 O)", "Bader_charge_e": -0.06}, {"atom": "N", "its_metals_(and_how_many_O_each_has)": "none", "Bader_charge_e": -0.02}]}, "end_over_the_start_eV": {"r²SCAN": 1.73, "HSE06": 1.84, "DD-PBE0": 1.88, "HISS": 1.99, "HSE06, relaxed": 1.83}, "barrier_eV": {"r²SCAN": 3.4, "HSE06": 3.62, "DD-PBE0": 3.64, "HISS": 3.78, "HSE06, relaxed": 3.61}, "barrier's_range_across_methods": {"eV": 0.39, "percent_of_their_mean": 11}, "zero-point_change_eV": 0.0, "rates": {"100 °C": {"prefactor_THz": 22.0, "log10_of_the_rate_per_second": {"r²SCAN": -32.6, "HSE06": -35.6, "DD-PBE0": -35.9, "HISS": -37.8, "HSE06, relaxed": -35.4}, "range_in_decades": 5.2}, "250 °C": {"prefactor_THz": 22.0, "log10_of_the_rate_per_second": {"r²SCAN": -19.4, "HSE06": -21.6, "DD-PBE0": -21.8, "HISS": -23.1, "HSE06, relaxed": -21.4}, "range_in_decades": 3.7}, "400 °C": {"prefactor_THz": 22.0, "log10_of_the_rate_per_second": {"r²SCAN": -12.1, "HSE06": -13.8, "DD-PBE0": -13.9, "HISS": -15.0, "HSE06, relaxed": -13.7}, "range_in_decades": 2.9}}}]}], "note_on_the_runs": "A run of rough relaxations has up to four, with the time of all and the steps of the longest.", "run_times": ["rough r²SCAN relaxations of a search, in our DFT code, 3 runs (170 atoms): 845 to 3,226 s each on 4 vCPUs (AMD EPYC, Intel Xeon).", "rough r²SCAN bands, with their saddles and descents, in our DFT code, 5 runs (170 atoms): 470 to 4,704 s each on 4 vCPUs (AMD EPYC, Intel Xeon).", "r²SCAN saddle search and single point, in our DFT code (170 atoms): 366 s on 8 vCPUs (AMD EPYC).", "single points in HSE06, DD-PBE0, HISS, with the search for lower states, in our DFT code, 2 runs (170 atoms): 44 to 63 s each on one H100.", "HSE06 saddle search and single point, in our DFT code (170 atoms): 39 s on one H100.", "r²SCAN relaxation and single point, in our DFT code (170 atoms): 682 s on 8 vCPUs (Intel Xeon).", "HSE06 relaxation and single point, in our DFT code (170 atoms): 25 s on one H100.", "the whole cell's rough r²SCAN force constants, by finite differences, in our DFT code, 2 runs (170 atoms): 207 to 295 s each on one H100."]}